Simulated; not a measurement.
{"film": "amorphous In–Ga–Zn oxide (In:Ga:Zn = 1:3:2)", "defect": "an added H₂ molecule", "series": "H₂ molecules in amorphous In–Ga–Zn oxide (In:Ga:Zn = 1:3:2), from site to site", "method": "Plane-wave PAW DFT in our DFT code, at the one k-point (¼, ¼, ¼) and at the film's own fixed lattice. r²SCAN found the structures, with the middle of a smooth cutoff at 330 eV in the searches and then at 540 eV. HSE06, DD-PBE0 and HISS are single points at those structures, at 510 eV. DD-PBE0 has 1/ε∞ = 0.294 of exact exchange, by the film's calculated ε∞, and HISS is a double range-separated hybrid. An even number of electrons was relaxed without spin, and then tested for a lower magnetic state in r²SCAN, but in the hybrids only at saddles with a narrow gap. \"HSE06, relaxed\" is no single point, but has each structure converged again in HSE06. At each charge DFT relaxed starting structures about the site, and for a full shell that stayed there a learned potential proposed more. The lowest form at the site was taken, which needn't be the lowest in the cell. Where hops were searched, it then settled, step by step, into any lower minimum that it reaches with its electrons kept, either over less than 0.2 eV or, if that minimum is no hop away, by a way no higher than its lowest hop. Values are for the settled form unless they say otherwise. Only intact H₂ was searched, and a split pair may lie lower. Its turning is treated as a harmonic vibration, which is crude in a wide void. A hop moves an O or H by over 1.5 Å to another site, or changes what an H is bonded to. It keeps any trapped electrons at every minimum and saddle on its way, and in r²SCAN has a barrier back of at least 0.15 eV. Its barrier is r²SCAN's highest saddle over the start, with no zero-point energy or correction for images. Where it has several, those within 0.1 eV of that one were tested too, and some lower ones, as where its prefactor is large. Its rate adds the waiting time over any of them that lengthens the wait by a quarter or more in some method. An untested one may still be the slowest. A rate is along that one way, and counts no time in any minimum but the start. A hop's end may fall further. A single hop may be undone, so these aren't the activation energies of diffusion. Climbing-image nudged elastic bands (NEBs) ran towards the likeliest neighbouring minima. A saddle was sought at each hump, and any that converged was relaxed down both sides, until saddles, or NEBs with no hump, joined the two ends, or a few rounds had run. The lowest hops found are given, with each sort of end in turn. Rates are from harmonic transition-state theory with quantum modes and no thermal expansion, times Skodje and Truhlar's tunnelling factor for a parabolic barrier. A prefactor is one saddle's rate divided by exp(−barrier/kT), so it includes the zero-point energy, which the barrier leaves out. Every method's rate has r²SCAN's prefactor, in which any other mode within 15 cm⁻¹ of zero counts as 15. The modes are the whole cell's, at the lower cutoff. Structures and charges are r²SCAN's. In, Ga and Zn count as bonded to O within 2.65, 2.35 and 2.5 Å, and to H within 2.45, 2.2 and 2.25. A bond to O is broken or made if it passes that by 0.15 Å on both sides. Coordinates are in Å from the O, the vacant site, the H or the middle of two H.", "film's_making": "The film is modelled by 8 cubic, periodic and stoichiometric cells of 168 atoms, with no surface and no hydrogen of their own. A learned potential cooled each from a melt, at 10 K/ps from 1,900 to 700 K, at no pressure. r²SCAN relaxed the cells to zero pressure, though a cube keeps a shear stress of about 1 GPa, and aged them: it put a vacancy (neutral, and +2) or a proton at each O, or a hydride beside each metal atom, relaxed, undid that and relaxed again, and kept any form that was over 0.04 eV lower with no O–O or metal–metal bond. A wider search can still find lower ones. A sputtered or ALD film isn't made so, and its structure may differ.", "known_errors": "At 34 sites r²SCAN's search was repeated with twice the effort and another seed. Of their 50 lowest barriers, 37 stayed within 0.05 eV. The rest moved by a median of 24%, and three several-fold, mostly as the defect began in another form. At the full cutoff and with opposite finite differences, 12 hops' r²SCAN prefactors moved by 0.08 of a decade (root mean square; 20%), but the harmonic approximation itself wasn't tested. Converged again in cells eight times as large, in r²SCAN at the lower cutoff, 61 barriers moved by 0.10 eV (root mean square; 12% of their mean), and most where the defect rearranges the film widely. Nine more had saddles whose filled level lay over r²SCAN's conduction edge or within 0.3 eV of it, and at least four of those ionised. Even with their electrons kept at the defect, the nine fell by 25% on average (17% in HSE06 at those structures), and two by over 75%. At the same structures, 31 r²SCAN barriers differed in VASP by 0.05 eV (root mean square; 6%). Against the RPA at the same structures, 36 barriers of defects with H were on average 12% lower in r²SCAN, and 7 to 8% in HSE06 and DD-PBE0, while HISS's scattered by 12%. For 24 of bare vacancies, the root mean square difference was 5% in HSE06 and DD-PBE0, 10% in r²SCAN and 14% in HISS.", "lab_check": "We found no measured barrier or rate that is known to be this defect's, so these values are unchecked. Models of films' anneals and transistors' drift that were built on like calculations have missed their tests against measurements.", "cell": {"atoms": "In12 Ga36 Zn24 O96", "side_Å": 12.82, "film's_density_g/cm³": 5.48}, "site": "cell 1, site 150, an O that was chosen beside its cell's widest void", "charges": [{"charge": "0", "start": {"hydrogen_is": "H₂", "hydrogen": [{"nearest_O_Å": 2.221, "other_H_Å": 0.751, "Bader_charge_e": -0.01}, {"nearest_O_Å": 2.335, "other_H_Å": 0.751, "Bader_charge_e": -0.01}]}, "search": "33 relaxations at neighbouring places, 28 NEBs and 39 saddles", "hops": [{"hop": "from H₂ to one H on metal and a hydroxyl", "saddles_on_the_way": 1, "H_moves_Å": [0.59, 2.08], "film's_change": {"furthest_move": "Zn by 1.40 Å", "move_over_0.5_Å": "1 Zn and 1 O", "bonds_broken": "1 Zn–O", "bonds_made": "1 In–O"}, "saddle": {"its_unstable_mode_moves_most": "H", "hydrogen": [{"nearest_O_Å": 2.245, "its_metals": "Zn at 1.80 Å (3 O)", "other_H_Å": 0.948, "Bader_charge_e": -0.38}, {"nearest_O_Å": 1.305, "next_O_Å": 2.7, "between_those_O_Å": 2.93, "nearest_O's_metals": "Zn at 1.96 Å (4 O), In at 2.08 Å (6 O), In at 2.28 Å (5 O)", "its_metals": "Zn at 2.19 Å (3 O)", "other_H_Å": 0.948, "Bader_charge_e": 0.38}], "atoms_within_3.5_Å_of_the_moving_H_xyz": "H 0.00 0.00 0.00; H -0.58 0.20 0.72; O 0.96 -0.21 -0.85; Zn -0.69 -1.40 1.53; Zn 2.28 -0.51 0.57; O 0.10 2.59 -0.76; O 1.20 -1.31 2.08; Ga -1.42 1.85 -1.52; O -2.33 0.24 -1.58; O -1.96 -2.14 0.37; In 1.93 1.80 -1.31; O 2.89 1.31 0.49; In 1.34 -0.97 -2.75; Zn -3.19 -0.56 -0.03", "imaginary_wavenumber_cm⁻¹": 748}, "end": {"hydrogen_is": "one H on metal and a hydroxyl", "hydrogen": [{"nearest_O_Å": 2.514, "its_metals": "Zn at 1.68 Å (3 O), Ga at 1.93 Å (4 O)", "other_H_Å": 2.786, "Bader_charge_e": -0.46}, {"nearest_O_Å": 0.99, "next_O_Å": 1.81, "between_those_O_Å": 2.79, "nearest_O's_metals": "Zn at 1.99 Å (4 O), In at 2.10 Å (6 O), In at 2.61 Å (5 O)", "other_H_Å": 2.786, "Bader_charge_e": 0.62}]}, "end_over_the_start_eV": {"r²SCAN": 0.1, "HSE06": 0.04, "DD-PBE0": 0.05, "HISS": 0.1, "HSE06, relaxed": 0.04}, "barrier_eV": {"r²SCAN": 0.51, "HSE06": 0.51, "DD-PBE0": 0.53, "HISS": 0.57, "HSE06, relaxed": 0.52}, "barrier's_range_across_methods": {"eV": 0.06, "percent_of_their_mean": 12}, "zero-point_change_eV": -0.03, "rates": {"100 °C": {"prefactor_THz": 6.1, "log10_of_the_rate_per_second": {"r²SCAN": 5.9, "HSE06": 5.8, "DD-PBE0": 5.6, "HISS": 5.1, "HSE06, relaxed": 5.8}, "range_in_decades": 0.9, "H's_rate_over_D's": 2.6}, "250 °C": {"prefactor_THz": 3.2, "log10_of_the_rate_per_second": {"r²SCAN": 7.6, "HSE06": 7.6, "DD-PBE0": 7.4, "HISS": 7.0, "HSE06, relaxed": 7.5}, "range_in_decades": 0.6, "H's_rate_over_D's": 2.2}, "400 °C": {"prefactor_THz": 2.1, "log10_of_the_rate_per_second": {"r²SCAN": 8.5, "HSE06": 8.5, "DD-PBE0": 8.4, "HISS": 8.0, "HSE06, relaxed": 8.4}, "range_in_decades": 0.5, "H's_rate_over_D's": 2.0}}}, {"hop": "from H₂ to one H on metal and a hydroxyl", "saddles_on_the_way": 1, "H_moves_Å": [2.14, 2.25], "film's_change": {"furthest_move": "O by 0.86 Å", "move_over_0.5_Å": "2 O", "bonds_broken": "1 In–O and 1 Ga–O", "bonds_made": "1 Ga–O"}, "saddle": {"its_unstable_mode_moves_most": "H", "hydrogen": [{"nearest_O_Å": 2.221, "its_metals": "Ga at 1.88 Å (4 O)", "other_H_Å": 0.938, "Bader_charge_e": -0.39}, {"nearest_O_Å": 1.289, "next_O_Å": 2.62, "between_those_O_Å": 3.08, "nearest_O's_metals": "Zn at 1.93 Å (4 O), In at 2.08 Å (6 O), In at 2.27 Å (5 O)", "other_H_Å": 0.938, "Bader_charge_e": 0.39}], "atoms_within_3.5_Å_of_the_moving_H_xyz": "H 0.00 0.00 0.00; H -0.74 0.41 0.41; O 1.11 -0.41 -0.51; Ga -1.24 1.53 -1.01; Zn 2.30 -0.75 0.97; O 0.30 2.56 -0.47; O -2.43 0.08 -1.34; In 2.07 1.60 -0.93; O -1.69 -2.26 0.67; In 1.51 -1.22 -2.39; Zn -2.98 -0.73 0.34; O 1.26 -1.62 2.45; Zn -0.49 -2.51 2.08; O 3.00 1.05 0.89; O -0.44 -0.85 -3.24; O 1.62 0.92 -2.93", "imaginary_wavenumber_cm⁻¹": 769}, "end": {"hydrogen_is": "one H on metal and a hydroxyl", "hydrogen": [{"nearest_O_Å": 2.234, "its_metals": "Ga at 1.54 Å (3 O), In at 2.35 Å (4 O)", "other_H_Å": 2.199, "Bader_charge_e": -0.4}, {"nearest_O_Å": 0.982, "next_O_Å": 1.8, "between_those_O_Å": 2.77, "nearest_O's_metals": "Zn at 1.93 Å (4 O), In at 2.06 Å (6 O)", "other_H_Å": 2.199, "Bader_charge_e": 0.62}]}, "end_over_the_start_eV": {"r²SCAN": 0.07, "HSE06": -0.08, "DD-PBE0": -0.1, "HISS": -0.14, "HSE06, relaxed": -0.08}, "barrier_eV": {"r²SCAN": 0.62, "HSE06": 0.62, "DD-PBE0": 0.64, "HISS": 0.71, "HSE06, relaxed": 0.62}, "barrier's_range_across_methods": {"eV": 0.09, "percent_of_their_mean": 15}, "zero-point_change_eV": -0.02, "rates": {"100 °C": {"prefactor_THz": 12.0, "log10_of_the_rate_per_second": {"r²SCAN": 4.7, "HSE06": 4.8, "DD-PBE0": 4.5, "HISS": 3.5, "HSE06, relaxed": 4.7}, "range_in_decades": 1.3, "H's_rate_over_D's": 2.4}, "250 °C": {"prefactor_THz": 6.7, "log10_of_the_rate_per_second": {"r²SCAN": 6.9, "HSE06": 6.9, "DD-PBE0": 6.7, "HISS": 6.0, "HSE06, relaxed": 6.9}, "range_in_decades": 0.9, "H's_rate_over_D's": 2.1}, "400 °C": {"prefactor_THz": 4.6, "log10_of_the_rate_per_second": {"r²SCAN": 8.0, "HSE06": 8.0, "DD-PBE0": 7.9, "HISS": 7.3, "HSE06, relaxed": 8.0}, "range_in_decades": 0.7, "H's_rate_over_D's": 2.0}}}, {"hop": "H₂ moves to another place", "saddles_on_the_way": 1, "H_moves_Å": [4.42, 3.22], "film's_change": {"furthest_move": "O by 0.39 Å", "bonds_broken": "1 Zn–O"}, "saddle": {"its_unstable_mode_moves_most": "H", "hydrogen": [{"nearest_O_Å": 1.986, "its_metals": "Zn at 1.81 Å (4 O), In at 2.42 Å (5 O)", "other_H_Å": 0.773, "Bader_charge_e": -0.15}, {"nearest_O_Å": 1.62, "its_metals": "Zn at 1.96 Å (4 O)", "other_H_Å": 0.773, "Bader_charge_e": 0.15}], "atoms_within_3.5_Å_of_the_moving_H_xyz": "H 0.00 0.00 0.00; H -0.35 0.55 0.41; Zn 1.54 0.33 0.88; O 1.43 -1.18 -0.71; O -1.37 1.42 1.32; O -1.55 0.44 -1.80; In 0.26 -0.49 -2.36; O 1.12 -1.03 2.26; Zn 0.44 -2.83 -0.60; O 0.89 2.74 -1.25; O 3.03 0.99 -0.27; O -0.76 -2.39 -2.00; O 1.33 2.29 1.86; Ga -0.25 -2.24 2.37; In -2.78 1.80 -0.30; Ga -2.56 0.26 2.22", "imaginary_wavenumber_cm⁻¹": 261}, "end": {"hydrogen_is": "H₂", "hydrogen": [{"nearest_O_Å": 1.812, "its_metals": "Zn at 2.08 Å (4 O)", "other_H_Å": 0.758, "Bader_charge_e": 0.06}, {"nearest_O_Å": 2.03, "its_metals": "Zn at 1.92 Å (4 O)", "other_H_Å": 0.758, "Bader_charge_e": -0.06}]}, "end_over_the_start_eV": {"r²SCAN": 0.97, "HSE06": 0.95, "DD-PBE0": 0.95, "HISS": 0.93, "HSE06, relaxed": 0.95}, "barrier_eV": {"r²SCAN": 1.37, "HSE06": 1.36, "DD-PBE0": 1.37, "HISS": 1.37, "HSE06, relaxed": 1.36}, "barrier's_range_across_methods": {"eV": 0.02, "percent_of_their_mean": 1}, "zero-point_change_eV": 0.05, "rates": {"100 °C": {"prefactor_THz": 1.3, "log10_of_the_rate_per_second": {"r²SCAN": -6.4, "HSE06": -6.2, "DD-PBE0": -6.3, "HISS": -6.4, "HSE06, relaxed": -6.2}, "range_in_decades": 0.2, "H's_rate_over_D's": 1.1}, "250 °C": {"prefactor_THz": 1.8, "log10_of_the_rate_per_second": {"r²SCAN": -0.9, "HSE06": -0.8, "DD-PBE0": -0.9, "HISS": -1.0, "HSE06, relaxed": -0.8}, "range_in_decades": 0.1, "H's_rate_over_D's": 1.2}, "400 °C": {"prefactor_THz": 2.0, "log10_of_the_rate_per_second": {"r²SCAN": 2.0, "HSE06": 2.1, "DD-PBE0": 2.1, "HISS": 2.0, "HSE06, relaxed": 2.1}, "range_in_decades": 0.1, "H's_rate_over_D's": 1.3}}}]}], "note_on_the_runs": "A run of rough relaxations has up to four, with the time of all and the steps of the longest.", "run_times": ["rough r²SCAN relaxations of a search, in our DFT code, 9 runs (170 atoms): 11 to 33 s each on one H200.", "rough r²SCAN bands, with their saddles and descents, in our DFT code, 28 runs (170 atoms): 25 to 126 s each on one H200.", "r²SCAN saddle search and single point, in our DFT code, 3 runs (170 atoms): 14 to 20 s each on one H200.", "single points in HSE06, DD-PBE0, HISS, with the search for lower states, in our DFT code, 6 runs (170 atoms): 39 to 66 s each on one H200.", "HSE06 saddle search and single point, in our DFT code, 3 runs (170 atoms): 30 to 42 s each on one H200.", "r²SCAN relaxation and single point, in our DFT code, 3 runs (170 atoms): 12 to 17 s each on one H200.", "HSE06 relaxation and single point, in our DFT code, 3 runs (170 atoms): 26 to 33 s each on one H200.", "the whole cell's rough r²SCAN force constants, by finite differences, in our DFT code, 4 runs (170 atoms): 184 to 209 s each on one H200."]}